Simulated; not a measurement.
{"series": "Wet etching of Ge(OH)₃–OSiH₃ by H₃O⁺ (hydrolysis)", "what_changes": "the number of explicit waters", "about": "These values are gathered from the members' own records, and the series may have further members that aren't given here. A pair of members is compared in the methods that have both. The methods disagree on it if two put it in opposite orders, each by more than any stated margin, and it's otherwise too close to tell if one is within that margin. Signs are counted likewise. A percentage is null where the mean size is within the margin. Agreement between methods doesn't show that they're right.", "quantities": [{"quantity": "the free-energy barrier at 25 °C, in kJ/mol, as the largest rise from the separate reactants, their complex or an intermediate", "methods_and_checks": ["Each cluster is a free molecule, whose name gives the bond that breaks after a dash, or as atoms 1 and 2 of its SMILES, and one step's rate isn't a film's etch rate. The functionals' values are def2-TZVPD single points by PySCF 2.15.1, in SMD water unless another continuum is named, on B3LYP-D4's structures, which a learned potential proposed, and with B3LYP-D4's vibrations. Any CCSD(T) is Psi4 1.11's DLPNO, with MP2's correction to the basis limit and ωB97M-V's solvation. The separate reactants are the cluster alone, and the etchant with its waters, each at 1 mol/L but for water, which is pure. Every method's barrier is along the path whose top is the lowest found by ωB97M-V, though it may start from a minimum beside that path, and every method's highest free energy is on that same path, which needn't be the lowest by the other methods. These calculations missed their check against measurements. ωB97M-V's barriers are 13 kJ/mol (17%) off on average for molecules in water, and order 49 of 53 clearly different pairs rightly, but its differences are about as far off as the measured ones are large. Against films' etch rates it's 27 kJ/mol (30%) off for Si, Ge and their compounds, and 44 (54%) too low for metals' oxides. It orders only 24 of 35 clear pairs of films rightly, and wrongly makes nitride faster than silica in dilute HF, and Ge slower than Si in H₂O₂.", {"for": ["no further water molecules", "1 further water molecule"], "about": "The continuum alone hydrates a small ion too weakly, so with few waters the separate reactants lie too high, by tens of kJ/mol where there are none, and the levels above them are too low. The barrier can still be much higher, with so little water to carry a proton or hydrate the group that leaves."}, "Water's own path also runs in such a bath, so a barrier above water's doesn't mean that this etchant slows the step.", {"for": ["2 further water molecules", "3 further water molecules", "4 further water molecules", "6 further water molecules"], "about": "H₃O⁺ has to stay beside the bond, and one of its own few waters attacks, so its barrier is probably higher than in a bath. "}], "members": [{"member": "no further water molecules", "note": "Associative. Its record lists a doubt.", "ωB97M-V": 52.1, "PBE0-D3(BJ)": 62.7, "r²SCAN-D4": 58.6, "LC-ωPBE-D3(BJ)": 60.7, "CCSD(T)": 59.6, "ωB97M-V in C-PCM": 46.7}, {"member": "1 further water molecule", "note": "Associative.", "ωB97M-V": 57.8, "PBE0-D3(BJ)": 62.6, "r²SCAN-D4": 57.6, "LC-ωPBE-D3(BJ)": 64.9, "CCSD(T)": 65.0, "ωB97M-V in C-PCM": 54.4}, {"member": "2 further water molecules", "note": "Associative.", "PBE0-D3(BJ)": 58.4, "r²SCAN-D4": 50.3, "LC-ωPBE-D3(BJ)": 61.6, "ωB97M-V in C-PCM": 51.1}, {"member": "3 further water molecules", "note": "Associative.", "PBE0-D3(BJ)": 60.0, "r²SCAN-D4": 54.1, "LC-ωPBE-D3(BJ)": 65.0, "CCSD(T)": 68.8, "ωB97M-V in C-PCM": 60.5}, {"member": "4 further water molecules", "note": "Associative.", "ωB97M-V": 52.9, "PBE0-D3(BJ)": 52.0, "r²SCAN-D4": 45.6, "LC-ωPBE-D3(BJ)": 58.0, "ωB97M-V in C-PCM": 57.6}, {"member": "6 further water molecules", "note": "Associative.", "PBE0-D3(BJ)": 50.8, "r²SCAN-D4": 38.7, "LC-ωPBE-D3(BJ)": 57.2, "ωB97M-V in C-PCM": 52.8}]}, {"quantity": "the path's highest free energy above the separate reactants at 25 °C, in kJ/mol", "methods_and_checks": ["Each cluster is a free molecule, whose name gives the bond that breaks after a dash, or as atoms 1 and 2 of its SMILES, and one step's rate isn't a film's etch rate. The functionals' values are def2-TZVPD single points by PySCF 2.15.1, in SMD water unless another continuum is named, on B3LYP-D4's structures, which a learned potential proposed, and with B3LYP-D4's vibrations. Any CCSD(T) is Psi4 1.11's DLPNO, with MP2's correction to the basis limit and ωB97M-V's solvation. The separate reactants are the cluster alone, and the etchant with its waters, each at 1 mol/L but for water, which is pure. Every method's barrier is along the path whose top is the lowest found by ωB97M-V, though it may start from a minimum beside that path, and every method's highest free energy is on that same path, which needn't be the lowest by the other methods. These calculations missed their check against measurements. ωB97M-V's barriers are 13 kJ/mol (17%) off on average for molecules in water, and order 49 of 53 clearly different pairs rightly, but its differences are about as far off as the measured ones are large. Against films' etch rates it's 27 kJ/mol (30%) off for Si, Ge and their compounds, and 44 (54%) too low for metals' oxides. It orders only 24 of 35 clear pairs of films rightly, and wrongly makes nitride faster than silica in dilute HF, and Ge slower than Si in H₂O₂.", {"for": ["no further water molecules", "1 further water molecule"], "about": "The continuum alone hydrates a small ion too weakly, so with few waters the separate reactants lie too high, by tens of kJ/mol where there are none, and the levels above them are too low. The barrier can still be much higher, with so little water to carry a proton or hydrate the group that leaves."}, "Water's own path also runs in such a bath, so a barrier above water's doesn't mean that this etchant slows the step.", {"for": ["2 further water molecules", "3 further water molecules", "4 further water molecules", "6 further water molecules"], "about": "H₃O⁺ has to stay beside the bond, and one of its own few waters attacks, so its barrier is probably higher than in a bath. "}], "members": [{"member": "no further water molecules", "ωB97M-V": 51.0, "PBE0-D3(BJ)": 53.4, "r²SCAN-D4": 52.8, "LC-ωPBE-D3(BJ)": 55.6, "CCSD(T)": 59.6, "ωB97M-V in C-PCM": 40.4}, {"member": "1 further water molecule", "ωB97M-V": 57.8, "PBE0-D3(BJ)": 62.6, "r²SCAN-D4": 57.6, "LC-ωPBE-D3(BJ)": 64.9, "CCSD(T)": 65.0, "ωB97M-V in C-PCM": 54.4}, {"member": "2 further water molecules", "PBE0-D3(BJ)": 58.4, "r²SCAN-D4": 50.3, "LC-ωPBE-D3(BJ)": 61.6, "ωB97M-V in C-PCM": 51.1}, {"member": "3 further water molecules", "PBE0-D3(BJ)": 60.0, "r²SCAN-D4": 54.1, "LC-ωPBE-D3(BJ)": 65.0, "CCSD(T)": 68.8, "ωB97M-V in C-PCM": 60.5}, {"member": "4 further water molecules", "ωB97M-V": 52.9, "PBE0-D3(BJ)": 52.0, "r²SCAN-D4": 45.6, "LC-ωPBE-D3(BJ)": 58.0, "ωB97M-V in C-PCM": 57.6}, {"member": "6 further water molecules", "PBE0-D3(BJ)": 50.8, "r²SCAN-D4": 38.7, "LC-ωPBE-D3(BJ)": 57.2, "ωB97M-V in C-PCM": 52.8}]}]}